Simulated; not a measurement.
{"reaction": "MoO2Br2 + HOSiH2OSiH2OH → MoO(OSiH2OSiH2OH)(OH)Br2", "site": "HOSiH2OSiH2OH stands for a pair of neighbouring silanols. The surface is silica.", "what": "Addition across Mo=O. It was sought as a relay, in which the first OH binds to the molecule's centre and gives its H to the second OH, which gives its own to the ligand.", "about": "In area-selective deposition, unwanted growth often starts at a few sites or flaws of the surface that should stay bare. This is one first reaction at such a site, of a precursor, a fragment of one, an inhibitor, a co-reactant or a by-product. The second reactant is a small molecule that stands for one site of a surface, and its other groups only cap the bonds that would go on into the solid. It's free in the gas, so it lacks the solid's stiffness, crowding and neighbouring sites, and a cap that bends round and binds can set a value or a trend. Each molecule is taken as a monomer, though some dimerise, as many of Al's do. The entropies and rates are those of two free molecules, so they don't give a chance of sticking to a surface. The reaction was listed by rule, so the same pair may react faster in another way, and its molecules may never have been made. A complex may be held by a cap, and needn't be the lowest. Formulas show which atoms were joined at the start, and no multiple bonds.", "method": {"program": "PySCF 2.15.1, in Gaussian basis sets with density fitting. Elements beyond Kr have scalar-relativistic core potentials, and lighter ones no relativity.", "search": "The learned potential OrbMol-v2 searched each molecule's shapes, conformers and spins. It sought the path from random guesses with the bonds half made, and by drawing the free molecules together, and followed each saddle down on both sides. Isomers of one complex are taken to interconvert freely.", "structures": "The lowest few forms of each molecule and the lowest path's saddles were relaxed in ωB97X-D3(BJ), in def2-TZVP with def2-SVP on C and H. So were that path's intermediates, and the reactants' complex and the deepest one where the potential binds them by over 34 kJ/mol, in one whole spin. That functional also gave the harmonic vibrations (by finite differences), the dipoles, the Mayer bond orders and the Hirshfeld charges, whose free atoms are spherical, spin-restricted Hartree–Fock ones.", "energies": "Single points on those structures in def2-TZVPD, with no counterpoise correction. ωB97M-V is the main method, and each molecule has the spin that is lowest in it. Open shells are unrestricted, and so is a singlet saddle, pair's complex or molecule with a partly filled d shell, where ωB97X-D3(BJ) finds that lower. Those states were tested for stability only in that functional, from which the others start. The d⁰ molecules of Cr, Ru and Os were tested too, unless a doubt says otherwise, but are taken as open shells only where all four functionals prefer that by 8 kJ/mol or more, since exact exchange favours it. Other singlet molecules are restricted and untested. r²SCAN has no exact exchange, and usually puts barriers too low. Spin–orbit coupling is left out, but for the levels of free O, OH and halogen atoms, which are from separate first-order PBE0 runs in our DFT code.", "thermal_terms": "Ideal gases at 1 bar, of rigid rotors with unscaled harmonic vibrations, each in one conformer. The entropy of modes under about 100 cm⁻¹ is damped by Grimme's formula. All the methods share these terms.", "rates": "Transition-state theory from the free reactants over each saddle, with Eckart's tunnelling. That is in series with their meeting, as hard spheres 5 Å across, and with the products' parting, by detailed balance with such a meeting (or for a single product, with its falling apart at kT/h). They're forward rates, in the limit of high pressure, with any complex in a steady state. An error of 10 kJ/mol changes one eightfold at 300 °C. The shared entropies' error can be tenfold too, and isn't in the spread."}, "known_errors": ["Against measurements on small molecules, ωB97M-V missed three of our five marks. Its reaction enthalpies are off by 7 kJ/mol on average (8%) in 27 cases with no transition metal, which passed, and by 20 (24%) in 14 with one, which missed. Its 16 rates of abstraction are off threefold on average, which passed. Its 12 other rates are off twentyfold, and their changes between like cases by 106%, which missed. The worst are its only two of transition metals: Ti(NMe2)4 with NH3 is ten million times too slow, for no known reason, and Fe(CO)4 with H2, which changes spin, 20,000 times too fast. Its 20 activation energies are off by 7 kJ/mol (42%), which missed. In that order CCSD(T), which lacks that Ti case, is off by 6%, 16%, elevenfold, eightfold and 21%. Four more cases have no calculated rate. Nearly all the rates are of silanes and germanes, and none is of Mo, W, Ru, Rh or Ir, nor of an exchange between centres, a silylation, an addition to an oxo or a transfer of O.", "In 47 random cases with a rate, most of them small, a separate search from other random starts gave one over ten times higher in 1 (2%), by 300,000 times, and over ten times lower in 2.", "DFT refines only the potential's lowest saddle for a stage, unless that fails. ", "No site's model was checked against a measurement on a surface. So a small difference between two sites may be chance."], "molecules": {"MoO2Br2": {"spin": "singlet", "charges_e": ["Mo +0.83"], "dipole_D": 1.25, "symmetry_number": 2}, "HOSiH2OSiH2OH": {"spin": "singlet", "reacting_bonds": ["H–O 0.97 Å, order 0.93", "H–O 0.96 Å, order 0.94"], "dipole_D": 2.44, "symmetry_number": 1}, "MoO(OSiH2OSiH2OH)(OH)Br2": {"spin": "singlet", "reacting_bonds": ["Mo–O 1.85 Å, order 0.95", "H–O 0.97 Å, order 0.92", "H–O 0.97 Å, order 0.89"], "charges_e": ["Mo +0.90"], "dipole_D": 4.05, "symmetry_number": 1}}, "the_parted_bond_in_the_product": "H–O 3.65 Å, order 0.00", "reaction_enthalpy_at_298_K_kJ_mol": {"ωB97M-V": -50.7, "PW6B95-D3(BJ)": -54.0, "PBE0-D3(BJ)": -48.2, "r²SCAN-D4": -50.8, "range": "5.8 kJ/mol, 11% of their mean size", "signs": "agree"}, "of_which_zero_point_kJ_mol": 7.1, "reaction_entropy_at_298_K_J_mol_K": -210.7, "ωB97M-V_reaction_free_energy_at_1_bar_kJ_mol": {"100 °C": 27.9, "200 °C": 48.7, "300 °C": 69.3, "400 °C": 89.6}, "paths": [{"whole_spin": "singlet", "tries": 176, "path": "The lowest found. A lower one may exist.", "stages": [{"saddle_between": "the reactants' complex and the product, by descents on the potential, whose saddle is like this one", "imaginary_mode_cm-1": "391i", "enthalpy_over_the_free_reactants_at_298_K_kJ_mol": {"ωB97M-V": 39.6, "PW6B95-D3(BJ)": 40.3, "PBE0-D3(BJ)": 29.3, "r²SCAN-D4": 25.4, "range": "14.9 kJ/mol, 44% of their mean size", "signs": "agree"}, "of_which_zero_point_kJ_mol": 0.5, "entropy_at_298_K_J_mol_K": -221.8, "parting": ["H–O 1.67 Å, order 0.11", "H–O 1.11 Å, order 0.64"], "forming": ["Mo–O 2.01 Å, order 0.61", "H–O 1.35 Å, order 0.31", "H–O 1.02 Å, order 0.82"], "charge_on_the_first_reactants_atoms_e": -0.15, "structure_Å": "Mo 0.00 0.00 0.00; Br -1.45 -0.31 2.04; Br -1.78 -1.15 -1.19; O 0.26 1.25 -1.18; O 1.23 -1.09 -0.09; O 2.11 2.62 -0.47; H 1.29 2.11 -1.02; Si 1.70 4.17 0.20; H 0.78 4.77 -0.79; H 2.97 4.90 0.36; O 1.03 3.82 1.62; Si 0.16 2.46 2.09; H 0.27 2.36 3.56; H -1.22 2.70 1.61; O 0.91 1.24 1.30; H 2.05 1.98 0.32"}]}], "rates": {"°C": [100, 200, 300, 400], "log10_rate_constant_cm3_per_molecule_and_s": {"ωB97M-V": [-23.5, -22.2, -21.4, -20.7], "PW6B95-D3(BJ)": [-23.6, -22.3, -21.4, -20.8], "PBE0-D3(BJ)": [-22.1, -21.1, -20.4, -19.9], "r²SCAN-D4": [-21.5, -20.7, -20.1, -19.6], "range": [2.1, 1.6, 1.3, 1.2]}, "ωB97M-V_log10_chance_per_collision": [-13.9, -12.7, -11.8, -11.2], "ωB97M-V_limited_at_300_°C_by": "a saddle", "ωB97M-V_tunnelling_factor_at_the_highest_saddle": [1.1, 1.1, 1.0, 1.0]}, "doubts": ["Only paths on which the neighbouring OH passes the proton on were sought here, and the direct one may be lower.", "Some of these results are doubtful; see the notes after them."], "notes_on_the_results": {"doubts": ["In the product the new group has bent back and binds the metal again (Mo–O 2.55 Å, order 0.22), which lowers its enthalpy and entropy. A surface may not allow that, unless it's by a neighbouring group of the site itself."]}, "run_times": ["search over shapes, conformers and spins, with the learned potential OrbMol-v2, 3 runs (5 to 16 atoms): 17 to 66 s each on 4 vCPUs (AMD EPYC, Intel Xeon).", "ωB97X-D3(BJ) relaxations and vibrations, and single points in four functionals, in PySCF, 2 runs (5 to 11 atoms): 267 to 280 s each on 8 vCPUs (AMD EPYC).", "ωB97X-D3(BJ) relaxations and vibrations, and single points in four functionals, in PySCF (16 atoms): 2,567 s on 16 vCPUs (AMD EPYC).", "search for a reaction's path, with the learned potential OrbMol-v2, 2 runs (16 atoms): 487 to 761 s each on 16 vCPUs (AMD EPYC).", "ωB97X-D3(BJ) saddle search and vibrations, and single points in four functionals, in PySCF (16 atoms): 2,612 s on 16 vCPUs (AMD EPYC).", "ωB97X-D3(BJ) relaxation of a complex, its vibrations, and single points in four functionals, in PySCF (16 atoms): 2,668 s on 16 vCPUs (AMD EPYC)."]}